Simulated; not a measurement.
{"formula": "Rh4SiP", "space_group": "R-3m", "property": "electric field gradients and quadrupole couplings", "method": {"name": "r²SCAN", "program": "dft", "known_error": "In our tests on 74 crystals, 83 quadrupole couplings of various elements lay typically 10% from the measured ones, and within 25% four times in five, though small ones can be far off."}, "notes": ["The gradients are for atoms at rest. Vzz is the tensor's principal value of largest size. A site's number counts its element's sites in the structure's order."], "caution": "Some of these results are doubtful; see the notes after them.", "values": {"sites": {"Rh1": {"Vzz_1e21_V_per_m2": 0.22, "asymmetry": 0.0}, "Rh2": {"Vzz_1e21_V_per_m2": 0.42, "asymmetry": 0.0}, "Si": {"Vzz_1e21_V_per_m2": 0.28, "asymmetry": 0.0}, "P": {"Vzz_1e21_V_per_m2": -0.89, "asymmetry": 0.0, "Vzz_axis": "along c (towards a neighbouring Rh)"}}}, "structure": {"cell": {"a": 3.924, "c": 19.105}, "sites": [["Rh", "6c", 0, 0, 0.127], ["Rh", "6c", 0, 0, 0.3771], ["Si", "3a", 0, 0, 0], ["P", "3b", 0, 0, 0.5]], "relaxed_in": "r²SCAN", "starting_structure": "a guess, made by putting other elements into another crystal's structure, and relaxing or resizing it with learned potentials"}, "ground_state": {"method": "r²SCAN", "program": "dft", "energy_above_hull_meV_per_atom": 0, "magnetic_order": "none"}, "notes_on_the_results": {"notes": ["By Löwdin's projections, P's p orbital along the axis of Vzz holds 1.14 electrons, and the two across it 1.14 each on average. These counts move charge from anions to cations, so they compare only between sites with like neighbours, and to about 0.03 electron. In our tests an imbalance of under 0.2 electron followed the gradient poorly.", "At Rh1, Rh2 and Si, a coarser mesh of k-points may change the gradient by up to a quarter, or by 0.04 × 10²¹ V/m² where it is small."]}, "run_times": {"this_property": ["r²SCAN single point with electric field gradients (6 atoms, 5,324 k-points): 10 s on 16 vCPUs (AMD EPYC).", "r²SCAN single point with electric field gradients (6 atoms, 2,048 k-points): 18 s on 4 vCPUs (AMD EPYC).", "r²SCAN single point (6 atoms, 1,323 k-points): 14 s on 4 vCPUs (AMD EPYC).", "Together these used 4.8 vCPU-minutes."]}}